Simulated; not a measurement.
{"formula": "SrAu2Sn2", "space_group": "P2_1/m", "property": "orbital make-up of the electronic states", "method": {"name": "r²SCAN, with Löwdin's projections of the states", "program": "our DFT code", "known_error": "In our tests on 61 crystals, our DFT code and VASP agreed within 0.05 eV on a centre and 1 point on a share nine times in ten, but another choice of orbitals often changes a share by 10 to 60% of itself, and typically moves a centre by 0.1 eV, or by 0.3 for an early metal's d and 0.7 for a metal's p."}, "notes": ["Our DFT code projects the states on free atoms' orbitals, made orthogonal by Löwdin's method, and our own script averages over energy, so counts and shares are approximate.", "A shell's centre is the mean energy of the middle 80% of its filled states, over all its element's atoms, and its marks are the means around their 10% and 90% points. Its count includes its share of the bonds, so a formally empty shell has one too.", "Energies are from the Fermi level, and states are counted down to −12 eV, or −17 for Sn 5s and Sn 5p. A shell may have gaps between its marks, so its centre is a mean and needn't be a level. Weight in a distant band can pull a mark far out, and the centre too.", "Densities of states are of both spins, and are converged to about 5%, except beside narrow peaks and in dips. Those at the Fermi level are averaged over about 0.1 eV, so beside a steep edge they take in its tail.", "The rest of the states lies in shells that aren't named, such as most elements' outer s, or in no orbital, as between the atoms. Most metals' empty p shells aren't projected on, so their neighbours' counts and shares take in part of that weight.", "The empty d shell of Sr is projected on for the shares, and not for the counts.", "The d shell of Sr is wide enough to take in part of the neighbours' states, so its weight at the Fermi level can be too high.", "These states are calculated without spin–orbit coupling, which would split Au 5d and Sn 5p."], "values": {"filled_shells": {"Au 5d": {"electrons_per_atom": 9.7, "centre_eV": -5.0, "lower_mark_eV": -6.0, "upper_mark_eV": -3.6}, "Sn 5s": {"electrons_per_atom": 1.6, "centre_eV": -7.37, "lower_mark_eV": -9.7, "upper_mark_eV": -2.1}, "Sn 5p": {"electrons_per_atom": 3.1, "centre_eV": -3.01, "lower_mark_eV": -6.4, "upper_mark_eV": -0.5}}, "states_at_the_fermi_level_per_eV_per_atom": 0.39, "mean_states_per_eV_per_atom_in_ranges_from_the_fermi_level": {"−1.5 to 0 eV": 0.44, "−0.3 to 0 eV": 0.42, "0 to 0.3 eV": 0.37, "0 to 1.5 eV": 0.3}, "shares_at_the_fermi_level_percent": {"Sn 5p": 51, "Sr 4d": 19, "Au 5d": 11, "Sn 5s": 7, "the rest": 13}, "states_at_the_fermi_level_per_eV_per_atom_of_its_element": {"Sr 4d": 0.36, "Au 5d": 0.1, "Sn 5s": 0.071, "Sn 5p": 0.49}}, "structure": {"cell": {"a": 4.792, "b": 4.684, "c": 11.229, "beta": 92.07}, "sites": [["Sr", "2e", 0.237, 0.25, 0.2414], ["Au", "2e", 0.2514, 0.25, 0.6361], ["Au", "2e", 0.8014, 0.25, 0.9994], ["Sn", "2e", 0.2922, 0.25, 0.8755], ["Sn", "2e", 0.7451, 0.25, 0.5025]], "relaxed_in": "r²SCAN", "starting_structure": "a guess, made by putting other elements into another crystal's structure, and relaxing or resizing it with learned potentials"}, "ground_state": {"method": "r²SCAN", "program": "our DFT code", "energy_above_hull_meV_per_atom": 0, "magnetic_order": "none"}, "notes_on_the_results": {"notes": ["Within 1.5 eV of the Fermi level the density of states, per eV and atom and averaged over about 0.1 eV, is highest (0.52) at −1.00 eV. Within 1.5 eV of the Fermi level it is lowest (0.23) at +1.10 eV."]}, "run_times": {"this_property": ["Our DFT code, r²SCAN single point with density of states, 2 runs (10 atoms, 256 k-points, 1,176-point k-mesh for the density of states): 45 to 57 s each on 16 vCPUs (AMD EPYC).", "Of these, the runs added for the analysis of the shells (methods run: r²SCAN) used 12 vCPU-minutes.", "Of these, the runs added for the analysis of the Fermi level (methods run: r²SCAN) used 15 vCPU-minutes.", "A calculation may also rest on runs that weren't added for it."]}}